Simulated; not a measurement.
{"property": "how strain changes a point defect's energies", "host": "wurtzite AlN", "formula": "AlN", "defect": "Ge on a site of Al paired with Sc on a site of Al", "symbol": "Ge_Al–Sc_Al", "method": "Plane-wave PAW DFT, in a supercell of 160 sites with one k-point away from Γ, Gaussian smearing of 0.01 eV and no symmetry, at 0 K and without vibrations, dispersion or spin–orbit coupling. Each charge starts from its own lowest site, structure and spin, which a search of many sites, rebonded shapes and random moves had found in r²SCAN and HSE06, without strain and with an older build. HSE06 relaxed the atoms to 0.005 eV/Å without strain, and to 0.01 at each strain of the series. DD-r²SCAN and r²SCAN each moved the atoms again, without strain. Each method has its own lattice and elastic constants, and its cutoff's middle is 510 eV in HSE06, 570 eV in DD-r²SCAN and 570 eV in r²SCAN. DD-r²SCAN is a dielectric-dependent global hybrid on r²SCAN, whose 23.6% of exact exchange is the inverse of r²SCAN's optical permittivity. G₀W₀ gives only the slope of the host's gap, on r²SCAN's orbitals and lattice and among 6×6×2 k-points, and warned that its gap or screening isn't converged. Each relaxed cell was searched for lower electronic states. A strained one starts from the unstrained structure and magnetic order, so another form may come lower under strain. Dipoles come from the stress less the perfect supercell's, averaged over the defect's own symmetry. Charged formation energies have Kumagai and Oba's correction, with r²SCAN's static permittivity and its slope in the strain. Their dipoles take the band edge's own slope, in place of the program's estimated offset.", "known_error": "Against measurements, and as a share of their mean size, HSE06 missed the volumes of 12 dopants in Si, Ge, GaAs and diamond by 20% on average, the pressure shifts of 16 levels in Si, Ge, GaAs and InP by 19%, and the traceless dipoles of 6 defects in Si and diamond by 26%, with every clear sign right. Most of those levels' shifts are largely the band's own. No other host was checked, and so no oxide or nitride.", "definitions": "Strain and stress are positive in tension. The conventional cell's a lies along x and its b in the plane of x and y, and tensors are listed as xx, yy, zz, yz, xz and xy. The elastic dipole is minus the formation energy's slope in the strain, with the atoms' chemical potentials fixed. The relaxation volume is that energy's slope in the pressure, where 1 Å³ is 6.24 meV/GPa. It's the crystal's change of volume at a fixed number of sites. An atom's listed neighbours are only its nearest, and may leave out bonds that are over about a tenth longer. A charged defect's values depend on where its electrons go, and have the Fermi level tied to the valence band's top unless they name the conduction band. Where a strain splits either edge, dipoles and slopes take its mean, while the series takes the highest valence state and the lowest conduction one. Under biaxial strain the crystal is a film on the named plane with a free face, and under uniaxial stress a bar along the named direction with free sides, both by linear elasticity. Slopes are for the printed orientation under each equivalent plane or direction. The series takes at each sign the one that lowers the energy most, as if the defect could turn. Each charge is oriented and turned by itself, so the difference of two charges' printed slopes needn't be a level's. The values hold only for the printed form and its copies under the host's symmetry. Any form on an unlike site or along an unlike bond (basal instead of along c, or the reverse) wasn't strained, though it can lie close in energy and have slopes of the other sign.", "notes": ["By the search it can also take the charge -2, at which it wasn't strained."], "host_crystal": {"space_group": "P6_3mc", "a_b_c_Å": {"HSE06": [3.105, 3.105, 4.968], "DD-r²SCAN": [3.094, 3.094, 4.951], "r²SCAN": [3.107, 3.107, 4.979]}, "volume_per_atom_Å3": {"HSE06": 10.37, "DD-r²SCAN": 10.26, "r²SCAN": 10.41}, "bulk_modulus_GPa": {"HSE06": 212, "DD-r²SCAN": 220, "r²SCAN": 210}, "elastic_constants_in_HSE06_GPa": {"C11": 406, "C12": 140, "C13": 110, "C33": 381, "C44": 123, "C66": 133}, "band_gap_eV": {"HSE06": 5.62, "DD-r²SCAN": 6.79, "r²SCAN": 4.91}, "gap_under_pressure_meV_per_GPa": {"HSE06": 43.7, "DD-r²SCAN": 43.8, "r²SCAN": 42.1, "G₀W₀": 47.5}, "dipole_to_add_per_unit_charge_for_the_conduction_band_in_HSE06_eV": [12.2, 12.2, 4.4, 0.0, 0.0, 0.0]}, "states": [{"charge": 1, "net_spin_μB": 0, "structure_in_HSE06": {"point_group_within_0.1_Å": "1", "in_words": "One Sc has 4 N at 2.02 to 2.07 Å, and lies on a site of Al, which in the perfect crystal has 4 neighbours at a mean 1.89 Å. One Ge has 4 N at 1.84 to 1.88 Å, and lies on a site of Al, which in the perfect crystal has 4 neighbours at a mean 1.89 Å.", "nearest_atoms_Å": ["Sc -0.80 1.38 -0.04", "Ge 0.80 -1.38 0.04", "N 0.91 0.35 -0.60", "N 2.32 -2.26 -0.55", "N -0.76 -2.22 -0.55", "N 0.77 -1.34 1.91", "N -0.79 3.31 -0.60", "N -2.47 0.38 -0.60", "N -0.79 1.35 2.02"]}, "Bader_charges_and_volumes_in_HSE06": "Sc +1.94 e and 8.9 Å³; Ge +2.13 e and 8.2 Å³; the perfect host's Al +2.48 e and 3.7 Å³; the perfect host's N -2.48 e and 17.0 Å³", "elastic_dipole_eV": {"HSE06": [7.8, 8.3, 13.1, 0.0, -0.1, -0.6], "DD-r²SCAN": [8.1, 8.7, 13.4, 0.0, 0.0, -0.6], "r²SCAN": [7.9, 8.4, 13.5, 0.0, 0.0, -0.6]}, "relaxation_volume_Å3": {"HSE06": 7.5, "DD-r²SCAN": 7.5, "r²SCAN": 7.8}, "relaxation_volume_with_the_Fermi_level_at_the_conduction_band_Å3": {"HSE06": 14.5, "DD-r²SCAN": 14.5, "r²SCAN": 14.5}, "slopes_of_the_formation_energy": {"meV_per_%_of_biaxial_strain": {"(0 0 1)": {"HSE06": -85, "DD-r²SCAN": -92, "r²SCAN": -89}}, "meV_per_%_of_strain_under_uniaxial_stress": {"[1 0 0]": {"HSE06": -27, "DD-r²SCAN": -29, "r²SCAN": -28}, "[1 1 0]": {"HSE06": -25, "DD-r²SCAN": -27, "r²SCAN": -27}, "[0 1 0]": {"HSE06": -39, "DD-r²SCAN": -42, "r²SCAN": -40}}}}, {"charge": -1, "net_spin_μB": 0, "structure_in_HSE06": {"point_group_within_0.1_Å": "m", "in_words": "One Ge has 3 N at 1.98 Å and 1 Sc at 2.78 Å, and lies 0.16 Å from a site of Al, which in the perfect crystal has 4 neighbours at a mean 1.89 Å. One Sc has 4 N at 1.98 to 2.14 Å and 1 Ge at 2.78 Å, and lies 0.16 Å from a site of Al, which in the perfect crystal has 4 neighbours at a mean 1.89 Å. One N lies between the sites, with 2 Al at 1.78 Å, 1 Al at 1.96 Å and 1 Sc at 1.98 Å. A site of N, which in the perfect crystal has 4 neighbours at a mean 1.89 Å, is empty, with 1 Sc at 1.73 Å, 1 Ge at 1.83 Å and 2 Al at 2.06 Å from its middle.", "nearest_atoms_Å": ["Ge 0.21 0.12 -1.72", "N 0.57 0.33 1.02", "Sc -1.10 -0.64 0.61", "Al 0.38 2.10 0.87", "Al 2.00 -0.72 0.87", "Al 0.39 0.22 2.97", "N -1.35 -0.78 -2.54", "N 1.86 -0.70 -2.43", "N 0.32 1.96 -2.43", "N -1.21 -2.63 0.04", "N -2.88 0.27 0.04", "N -1.27 -0.73 2.73"]}, "Bader_charges_and_volumes_in_HSE06": "Ge +1.07 e and 13.9 Å³; Sc +1.90 e and 8.9 Å³; N -2.30 e and 14.6 Å³", "elastic_dipole_eV": {"HSE06": [21.0, 22.0, 15.7, 3.3, 5.7, -0.9], "DD-r²SCAN": [21.7, 22.7, 16.5, 3.5, 6.1, -0.9], "r²SCAN": [21.0, 22.1, 15.6, 3.3, 5.6, -0.9]}, "relaxation_volume_Å3": {"HSE06": 14.6, "DD-r²SCAN": 14.6, "r²SCAN": 14.8}, "relaxation_volume_with_the_Fermi_level_at_the_conduction_band_Å3": {"HSE06": 7.6, "DD-r²SCAN": 7.6, "r²SCAN": 8.0}, "slopes_of_the_formation_energy": {"meV_per_%_of_biaxial_strain": {"(0 0 1)": {"HSE06": -339, "DD-r²SCAN": -350, "r²SCAN": -346}}, "meV_per_%_of_strain_under_uniaxial_stress": {"[1 0 0], [1 1 0]": {"HSE06": -114, "DD-r²SCAN": -118, "r²SCAN": -117}, "[0 1 0]": {"HSE06": -134, "DD-r²SCAN": -139, "r²SCAN": -137}}}}], "levels": [{"transition": "(+1/-1)", "notes": ["These charges' lowest forms are different centres, on unlike sites, along unlike axes or with their parts exchanged. So this level and its shifts hold only if the defect can move from one to the other."], "above_the_valence_band_eV": {"HSE06": 4.61, "DD-r²SCAN": 5.21, "r²SCAN": 3.99}, "growth_of_its_distance_from_the_valence_band_meV_per_GPa": {"HSE06": 22, "DD-r²SCAN": 22, "r²SCAN": 22}, "growth_of_its_distance_from_the_conduction_band_meV_per_GPa": {"HSE06": 22, "DD-r²SCAN": 22, "r²SCAN": 20}}], "agreement_of_the_methods": "Each of the defect's volumes and slopes has 3 methods. Of the 13 that aren't close to zero, they agree on every sign, and their range is a median 4% of the largest size. They agree on the order of the charges' volumes.", "series_in_HSE06": {"hydrostatic_pressure": {"volume_change_%": [-1.5, 0.0, 1.5], "pressure_GPa": [3.27, 0.0, -3.08], "band_gap_eV": [5.761, 5.623, 5.485], "charge_+1": {"change_in_formation_energy_meV": [152, 0, -146], "the_same_at_the_conduction_band_meV": [291, 0, -284], "mean_distance_from_Sc_to_its_4_nearest_N_Å": [2.035, 2.044, 2.052], "mean_distance_from_Ge_to_its_4_nearest_N_Å": [1.854, 1.861, 1.869]}, "charge_-1": {"change_in_formation_energy_meV": [291, 0, -288], "mean_distance_from_Ge_to_its_3_nearest_N_Å": [1.966, 1.976, 1.987], "mean_distance_from_Sc_to_its_4_nearest_N_Å": [2.059, 2.067, 2.075]}, "(+1/-1)_between_different_centres_above_the_valence_band_eV": [4.681, 4.612, 4.541]}, "biaxial_strain_on_(0 0 1)": {"strain_%": [-2.0, -1.0, 0.0, 1.0, 2.0], "stress_GPa": [-10.51, -5.05, 0.0, 4.65, 8.92], "volume_change_per_unit_strain": 1.42, "band_gap_eV": [6.014, 5.84, 5.623, 5.405, 5.189], "rise_of_the_valence_top_beyond_its_mean_slope_meV": [28, -2, 0, -4, -15], "charge_+1": {"change_in_formation_energy_meV": [190, 81, 0, -90, -188], "the_same_at_the_conduction_band_meV": [582, 299, 0, -308, -622], "mean_distance_from_Sc_to_its_4_nearest_N_Å": [2.023, 2.033, 2.044, 2.054, 2.066], "mean_distance_from_Ge_to_its_4_nearest_N_Å": [1.848, 1.855, 1.861, 1.868, 1.875]}, "charge_-1": {"change_in_formation_energy_meV": [640, 339, 0, -339, -679], "mean_distance_from_Ge_to_its_3_nearest_N_Å": [1.947, 1.961, 1.976, 1.993, 2.011], "mean_distance_from_Sc_to_its_4_nearest_N_Å": [2.045, 2.056, 2.067, 2.079, 2.09]}, "(+1/-1)_between_different_centres_above_the_valence_band_eV": [4.837, 4.741, 4.612, 4.487, 4.367]}, "uniaxial_stress_along_[1 0 0]_unless_another_is_named": {"strain_%": [-1.0, 0.0, 1.0], "stress_GPa": [-3.53, 0.0, 3.35], "volume_change_per_unit_strain": 0.51, "band_gap_eV": [5.698, 5.623, 5.544], "charge_+1": {"direction": ["[1 1 0]", null, "[0 1 0]"], "change_in_formation_energy_meV": [23, 0, -41], "the_same_at_the_conduction_band_meV": [99, 0, -120], "mean_distance_from_Sc_to_its_4_nearest_N_Å": [2.04, 2.044, 2.048], "mean_distance_from_Ge_to_its_4_nearest_N_Å": [1.859, 1.861, 1.863]}, "charge_-1": {"direction": ["[1 0 0]", null, "[0 1 0]"], "change_in_formation_energy_meV": [110, 0, -137], "mean_distance_from_Ge_to_its_3_nearest_N_Å": [1.971, 1.976, 1.981], "mean_distance_from_Sc_to_its_4_nearest_N_Å": [2.064, 2.067, 2.072]}, "(+1/-1)_between_different_centres_above_the_valence_band_eV": [4.655, 4.612, 4.564]}}, "run_times": ["HSE06 relaxation and search for lower states of the perfect supercell, in the DFT code (160 atoms): 27 s on one H200.", "HSE06 relaxation and search for lower states, in the DFT code, 2 runs (160 atoms): 24 to 29 s each on one H100.", "HSE06 relaxations and searches for lower states under strain of the perfect supercell, in the DFT code, 4 runs (160 atoms): 36 to 61 s each on one H200.", "HSE06 relaxations and searches for lower states under strain of the perfect supercell, in the DFT code (160 atoms): 39 s on one H100.", "HSE06 relaxations and searches for lower states under strain, in the DFT code, 2 runs (160 atoms): 136 to 163 s each on one H100.", "DD-r²SCAN relaxation and search for lower states of the perfect supercell, in the DFT code (160 atoms): 27 s on one H200.", "DD-r²SCAN relaxation and search for lower states, in the DFT code, 2 runs (160 atoms): 32 to 39 s each on one H100.", "r²SCAN relaxation and search for lower states of the perfect supercell, in the DFT code (160 atoms): 79 s on 8 vCPUs (AMD EPYC).", "r²SCAN relaxation and search for lower states, in the DFT code, 2 runs (160 atoms): 150 to 250 s each on 8 vCPUs (AMD EPYC 9755)."]}